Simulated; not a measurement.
{"title": "N dissolved in RuO₂, between its sites and at its vacancies", "series": ["Light impurities in RuO₂, at O vacancies", "Light impurities in RuO₂, at Ru vacancies", "Light impurities in RuO₂, between the sites", "N in conducting borides, oxides and phosphides, at vacancies", "N in conducting borides, oxides and phosphides, between the sites"], "method": "Plane-wave PAW DFT in VASP 6.6.1, in a neutral periodic cell of the ideal crystal, of fixed size, with no spin–orbit coupling. The supercells have no spin, though PBEsol tested the guest's main structures for a moment. The learned potentials PET-MAD-S 1.6 and PET-OMat-S 1.0 proposed structures and shaped the optimiser's steps, and give none of the values. r²SCAN relaxed them with quicker settings: a coarse 2×2×2 k-mesh, a smearing of 0.2 eV, a cutoff of 400 eV, and softer PAW datasets, some with fewer semicore shells. Those also gave the guest's force constants, by central differences with the host held still. Its final energies are single points at 500 eV, with the recommended or harder datasets, on a 5×5×5 mesh in the coarse mesh's density (Harris's energy), extrapolated from a smearing of 0.1 eV to none. For those each structure was given any symmetry that it had within 0.1 Å, and stretched to those datasets' lattice, which was relaxed at 800 eV. r²SCAN+rVV10, PBEsol and RPBE gave single points at those structures on the coarse mesh, stretched to each one's own lattice (for r²SCAN+rVV10 only to first order, by the pressure), and take r²SCAN's correction for the mesh and its force constants. Each relaxed its own gases and elements.", "search": "Each potential relaxed the guest from starts all over the crystal and within 2.8 Å of each vacancy, and shook the lowest forms. Forms with a neighbour of another element in the vacancy, and the guest at that neighbour's site, were also sought. r²SCAN screened the unlike low ones by single points, and relaxed the likeliest. A lower form can be missed, and the guest meets no other defect or guest. Twenty random cases were searched again, harder and from another seed but with the same potentials. They gave no lower interstitial, and one trap that was 0.04 eV lower. ", "definitions": "A solution energy is that of putting one guest atom in the crystal, in the lowest form found, and is positive where that costs energy. It's static unless it has the zero-point energies, of the guest and the gas alone. At a vacancy the guest may take the empty site or lie beside it, and the removed atom joins its own pure element (O₂ gas; hexagonal close-packed Ru), so those energies are lower in a crystal that is poor in that element, and the sites are not for one equilibrium. A binding energy is that gained when an interstitial guest meets a vacancy that is already there. A solubility is the guests per host atom in equilibrium with 1 bar of each named gas, for an ideal gas and guests that don't meet. Above about −2 it only says how far the guest's activity must fall for the solution to be dilute, and any compound that the guest forms with the host would cap it. Values at a temperature count the guest's own harmonic vibrations and its equivalent places, but not the host's vibrations, expansion, melting or changes of phase, which can be worth a decade or two. A relaxation volume is the defect's swelling of the crystal at a fixed shape: the rise in the cell's pressure times its volume, over the bulk modulus for an even scaling of the perfect crystal. A free crystal's can differ much where the crystal is anisotropic or its atoms shift under pressure, and a small one even in sign. The strain energy is roughly what the even swelling would release, and hasn't been taken off.", "known_errors": "We found no sound measurement for this sort of guest and host, so these values are unchecked. In tests, a still finer mesh moved solution and binding energies by up to 0.07 eV (6%) in eight cases, harder datasets at 600 eV by up to 0.04 eV (1%) in six, and a self-consistent density moved five solution energies by up to 0.03 eV (1%). Seventeen metals' vacancies were within 3% of a second program's. The fine mesh's own correction can be 0.6 eV (20 to 60%), so the other methods, which borrow it, aren't wholly independent. The cell's size wasn't tested. Relaxation volumes come from the coarse mesh, and were up to 12% off for five interstitials, and probably about 20% for copper's vacancy, though one doubtful test gave 50%.", "doubts": ["In tests with spin in another program, r²SCAN gave this crystal moments, alone or around a vacancy, which are probably an error of that functional. These runs leave them out."], "host": {"name": "RuO₂", "structure": "rutile", "space_group": "P4_2/mnm (136)", "r²SCAN lattice constants, Å": [4.482, 4.482, 3.11], "r²SCAN bulk modulus, under a uniform stretch with no relaxation, GPa": 290, "supercell": "144 sites, about 13 Å or more from their images", "formation energy, eV per atom": {"r²SCAN": -1.17, "r²SCAN+rVV10": -1.22, "PBEsol": -1.11, "RPBE": -0.84}, "r²SCAN mean Bader charges, e": {"Ru": 1.82, "O": -0.91}}, "forms": {"as an interstitial": {"solution energy, eV": {"from N₂ gas": {"static": {"r²SCAN": 3.94, "r²SCAN+rVV10": 3.8, "PBEsol": 3.6, "RPBE": 4.15}, "with zero-point energies": {"r²SCAN": 3.98, "r²SCAN+rVV10": 3.83, "PBEsol": 3.63, "RPBE": 4.18}}, "from NH₃, leaving H₂": {"static": {"r²SCAN": 4.94, "r²SCAN+rVV10": 4.79, "PBEsol": 4.83, "RPBE": 4.97}, "with zero-point energies": {"r²SCAN": 4.53, "r²SCAN+rVV10": 4.39, "PBEsol": 4.43, "RPBE": 4.57}}}, "agreement": "r²SCAN, r²SCAN+rVV10, PBEsol and RPBE put the static solution energy from N₂ gas from 3.60 to 4.15 eV, a spread of 14% of r²SCAN's value.", "log₁₀ of the solubility in this form": {"under N₂": {"100 °C": {"r²SCAN": -57.5, "r²SCAN+rVV10": -55.5, "PBEsol": -52.8, "RPBE": -60.2}, "400 °C": {"r²SCAN": -33.7, "r²SCAN+rVV10": -32.6, "PBEsol": -31.1, "RPBE": -35.2}, "800 °C": {"r²SCAN": -22.6, "r²SCAN+rVV10": -21.9, "PBEsol": -20.9, "RPBE": -23.5}}, "under NH₃ and H₂": {"100 °C": {"r²SCAN": -60.7, "r²SCAN+rVV10": -58.8, "PBEsol": -59.4, "RPBE": -61.3}, "400 °C": {"r²SCAN": -32.9, "r²SCAN+rVV10": -31.8, "PBEsol": -32.1, "RPBE": -33.2}, "800 °C": {"r²SCAN": -19.8, "r²SCAN+rVV10": -19.1, "PBEsol": -19.3, "RPBE": -20.0}}}, "r²SCAN's lowest form": {"form": "The guest is on a site of O, 0.33 Å from its centre. An atom of O (1.3 Å from the guest) lies off the sites, or shares one.", "guest's nearest atoms' distances, Å": {"O": [1.3]}, "guest's Bader charge, e": -0.24, "guest's Bader volume, Å³": 8.2, "quanta of the guest's vibrations, meV": [37, 67, 117], "relaxation volume, Å³": 5.6, "strain energy of the fixed cell, eV": 0.02, "atoms around the guest (x y z from it, Å)": "O -0.64 -0.94 -0.64; Ru -1.02 0.82 1.40; Ru 1.25 -1.61 -0.27; Ru -1.04 0.69 -1.83; O -1.90 1.60 -0.22; O 0.34 2.17 1.35; O 2.12 -0.71 1.34; O 0.34 2.10 -1.80; O 0.33 -2.44 1.32; O -2.39 -0.61 1.33; O 2.08 -0.69 -1.82; O -0.15 -0.12 2.91; O 2.55 1.57 -0.24; O -2.55 -0.58 -1.86; Ru 1.21 2.98 -0.23; O 0.46 -2.61 -1.87; O -0.16 -0.21 -3.36; Ru 1.19 -1.54 2.87"}}, "at the O vacancy": {"lone vacancy's formation energy, eV": {"r²SCAN": 3.98, "r²SCAN+rVV10": 4.15, "PBEsol": 3.93, "RPBE": 3.19}, "solution energy, with the making of the vacancy, eV": {"from N₂ gas": {"static": {"r²SCAN": 2.48, "r²SCAN+rVV10": 2.46, "PBEsol": 2.23, "RPBE": 2.28}, "with zero-point energies": {"r²SCAN": 2.51, "r²SCAN+rVV10": 2.49, "PBEsol": 2.26, "RPBE": 2.3}}, "from NH₃, leaving H₂": {"static": {"r²SCAN": 3.48, "r²SCAN+rVV10": 3.46, "PBEsol": 3.46, "RPBE": 3.1}, "with zero-point energies": {"r²SCAN": 3.06, "r²SCAN+rVV10": 3.04, "PBEsol": 3.05, "RPBE": 2.69}}}, "binding energy, eV": {"static": {"r²SCAN": 5.44, "r²SCAN+rVV10": 5.49, "PBEsol": 5.3, "RPBE": 5.05}, "with zero-point energies": {"r²SCAN": 5.45, "r²SCAN+rVV10": 5.5, "PBEsol": 5.31, "RPBE": 5.07}}, "agreement": "r²SCAN, r²SCAN+rVV10, PBEsol and RPBE put the static binding energy from 5.05 to 5.49 eV, a spread of 8% of r²SCAN's value.", "log₁₀ of the vacancies per host atom that would trap half of the guests": {"100 °C": {"r²SCAN": -73.1, "r²SCAN+rVV10": -73.8, "PBEsol": -71.3, "RPBE": -68.0}, "400 °C": {"r²SCAN": -40.3, "r²SCAN+rVV10": -40.7, "PBEsol": -39.3, "RPBE": -37.5}, "800 °C": {"r²SCAN": -25.2, "r²SCAN+rVV10": -25.4, "PBEsol": -24.5, "RPBE": -23.4}}, "in r²SCAN": {"form": "The guest is on a site of O, 0.11 Å from its centre.", "guest's nearest atoms' distances, Å": {"Ru": [1.81, 1.95, 1.95]}, "guest's Bader charge, e": -0.81, "guest's Bader volume, Å³": 10.2, "quanta of the guest's vibrations, meV": [50, 54, 94], "relaxation volume, Å³": -0.1, "strain energy of the fixed cell, eV": 0.0, "atoms around the guest (x y z from it, Å)": "Ru -1.28 -1.28 0.00; Ru 0.95 0.95 1.42; Ru 0.95 0.95 -1.42; O 1.90 1.90 0.00; O -2.20 -0.43 1.57; O -0.43 -2.20 1.57; O -2.20 -0.43 -1.57; O -0.43 -2.20 -1.57; O -0.43 2.34 1.53; O 2.34 -0.43 1.53; O -0.43 2.34 -1.53; O 2.34 -0.43 -1.53; O 0.09 0.09 3.06; O 0.09 0.09 -3.06; O -2.67 1.83 0.00; O 1.83 -2.67 0.00; Ru -1.31 3.21 0.00; Ru 3.21 -1.31 0.00"}}, "at the Ru vacancy": {"lone vacancy's formation energy, eV": {"r²SCAN": 3.8, "r²SCAN+rVV10": 3.97, "PBEsol": 3.07, "RPBE": 2.35}, "solution energy, with the making of the vacancy, eV": {"from N₂ gas": {"static": {"r²SCAN": 5.0, "r²SCAN+rVV10": 4.98, "PBEsol": 3.95, "RPBE": 3.9}, "with zero-point energies": {"r²SCAN": 5.06, "r²SCAN+rVV10": 5.04, "PBEsol": 4.02, "RPBE": 3.97}}, "from NH₃, leaving H₂": {"static": {"r²SCAN": 5.99, "r²SCAN+rVV10": 5.97, "PBEsol": 5.18, "RPBE": 4.72}, "with zero-point energies": {"r²SCAN": 5.61, "r²SCAN+rVV10": 5.59, "PBEsol": 4.81, "RPBE": 4.36}}}, "binding energy, eV": {"static": {"r²SCAN": 2.75, "r²SCAN+rVV10": 2.79, "PBEsol": 2.72, "RPBE": 2.59}, "with zero-point energies": {"r²SCAN": 2.72, "r²SCAN+rVV10": 2.76, "PBEsol": 2.69, "RPBE": 2.56}}, "agreement": "r²SCAN, r²SCAN+rVV10, PBEsol and RPBE put the static binding energy from 2.59 to 2.79 eV, a spread of 7% of r²SCAN's value.", "log₁₀ of the vacancies per host atom that would trap half of the guests": {"100 °C": {"r²SCAN": -36.5, "r²SCAN+rVV10": -37.1, "PBEsol": -36.1, "RPBE": -34.4}, "400 °C": {"r²SCAN": -20.1, "r²SCAN+rVV10": -20.4, "PBEsol": -19.9, "RPBE": -18.9}, "800 °C": {"r²SCAN": -12.5, "r²SCAN+rVV10": -12.7, "PBEsol": -12.3, "RPBE": -11.7}}, "in r²SCAN": {"form": "The guest is on a site of O, 0.1 Å from its centre. An atom of O (1.2 Å from the guest) stands on a site of Ru.", "guest's nearest atoms' distances, Å": {"O": [1.18]}, "guest's Bader charge, e": 0.08, "guest's Bader volume, Å³": 8.4, "quanta of the guest's vibrations, meV": [55, 60, 162], "relaxation volume, Å³": 2.1, "strain energy of the fixed cell, eV": 0.0, "atoms around the guest (x y z from it, Å)": "O -0.83 -0.83 0.00; Ru 0.96 0.96 1.43; Ru 0.96 0.96 -1.43; O 1.91 1.91 0.00; O -0.44 2.35 1.53; O 2.35 -0.44 1.53; O -0.44 2.35 -1.53; O 2.35 -0.44 -1.53; O -2.28 -0.35 1.81; O -0.35 -2.28 1.81; O -2.28 -0.35 -1.81; O -0.35 -2.28 -1.81; O 0.11 0.11 3.05; O 0.11 0.11 -3.05; O -2.67 1.81 0.00; O 1.81 -2.67 0.00; Ru -1.31 3.22 0.00; Ru 3.22 -1.31 0.00"}}}, "run_times": ["a perfect crystal, relaxed in r²SCAN in VASP, 3 runs (2 to 6 atoms): 171 to 613 s each on 32 vCPUs (AMD EPYC).", "a perfect crystal, relaxed in PBEsol in VASP, 2 runs (2 to 6 atoms): 61 to 317 s each on 32 vCPUs (AMD EPYC).", "a perfect crystal, relaxed in RPBE in VASP, 2 runs (2 to 6 atoms): 104 to 444 s each on 32 vCPUs (AMD EPYC).", "a perfect crystal, relaxed in r²SCAN+rVV10 in VASP, 2 runs (2 to 6 atoms): 169 to 562 s each on 32 vCPUs (AMD EPYC, Intel Xeon).", "a reference gas, relaxed in r²SCAN in VASP, with its vibrations, 4 runs (2 to 4 atoms): 197 to 542 s each on 16 vCPUs (AMD EPYC).", "a reference gas, relaxed in PBEsol in VASP, with its vibrations, 4 runs (2 to 4 atoms): 131 to 297 s each on 16 vCPUs (AMD EPYC).", "a reference gas, relaxed in RPBE in VASP, with its vibrations, 4 runs (2 to 4 atoms): 90 to 297 s each on 16 vCPUs (AMD EPYC).", "a reference gas, relaxed in r²SCAN+rVV10 in VASP, with its vibrations, 4 runs (2 to 4 atoms): 550 to 1,448 s each on 16 vCPUs (AMD EPYC).", "single points in r²SCAN and r²SCAN+rVV10 in VASP, with Bader charges by critic2, and r²SCAN's levels on the fine mesh, 7 runs (143 to 145 atoms): 7,766 to 20,414 s each on 32 vCPUs (AMD EPYC, Intel Xeon).", "a PBEsol single point in VASP, on the coarse mesh, 7 runs (143 to 145 atoms): 1,091 to 1,625 s each on 16 vCPUs (AMD EPYC, Intel Xeon).", "a RPBE single point in VASP, on the coarse mesh, 7 runs (143 to 145 atoms): 1,482 to 2,262 s each on 16 vCPUs (AMD EPYC, Intel Xeon).", "a search for forms and paths with the learned potential PET-MAD-S 1.6, which only proposes structures (145 atoms): 3,470 s on 8 vCPUs (Intel Xeon).", "a search for forms and paths with the learned potential PET-OMat-S 1.0, which only proposes structures (145 atoms): 6,795 s on 8 vCPUs (Intel Xeon).", "the choice of the next runs, with any further paths from the learned potential PET-MAD-S 1.6, 5 runs: 2 to 4 s each on 4 vCPUs (AMD EPYC, Intel Xeon).", "a r²SCAN single point in VASP, to screen a proposed structure, 42 runs (143 to 145 atoms): 717 to 3,326 s each on 16 vCPUs (AMD EPYC, Intel Xeon).", "a r²SCAN relaxation in VASP, with the guest's force constants, 8 runs (144 to 145 atoms): 2,332 to 7,281 s each on 32 vCPUs (AMD EPYC, Intel Xeon).", "a r²SCAN search for a saddle in VASP, with the guest's force constants and a descent to its ends, 2 runs (145 atoms): 4,496 to 8,383 s each on 32 vCPUs (AMD EPYC, Intel Xeon).", "a r²SCAN search for a saddle in VASP, from an elastic band, with the guest's force constants and a descent to its ends (145 atoms): 7,857 s on 32 vCPUs (Intel Xeon).", "PBEsol single points in VASP, with and without spin, 4 runs (144 to 145 atoms): 2,177 to 4,016 s each on 16 vCPUs (AMD EPYC, Intel Xeon).", "a search for single sites' forms with the learned potential PET-MAD-S 1.6, which only proposes structures, 2 runs (143 atoms): 692 to 850 s each on 4 vCPUs (AMD EPYC).", "a search for single sites' forms with the learned potential PET-OMat-S 1.0, which only proposes structures, 2 runs (143 atoms): 473 to 634 s each on 4 vCPUs (AMD EPYC).", "a r²SCAN relaxation in VASP, 2 runs (143 atoms): 1,890 to 4,060 s each on 32 vCPUs (AMD EPYC).", "a search for the guest's forms at a vacancy with the learned potential PET-MAD-S 1.6, which only proposes structures, 4 runs (144 atoms): 205 to 558 s each on 8 vCPUs (AMD EPYC, Intel Xeon).", "a search for the guest's forms at a vacancy with the learned potential PET-OMat-S 1.0, which only proposes structures, 2 runs (144 atoms): 248 to 392 s each on 8 vCPUs (AMD EPYC)."]}